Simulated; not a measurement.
{"property": "nucleation of a metal on a surface: a small cluster, flat against heaped", "metal": "Cu", "atoms": 2, "substrate": "bare WC(0001), ending in W", "series": ["Cu clusters on bare WC(0001), ending in W, by the number of atoms", "Clusters of 2 atoms on bare WC(0001), ending in W, by the metal", "Clusters of 2 Cu atoms, by the substrate"], "slab": "The slab was cut from the bulk crystal, with 7 atomic layers, and W outermost on both sides. The lowest 3 are held at the bulk's places. Its cell has 84 atoms.", "method": "Plane-wave PAW DFT, with a dipole correction, a 3×3 k-mesh and 0.15 eV of Gaussian smearing, from which the energies are extrapolated to none. r²SCAN+rVV10 (cutoff 450 eV) chose the structures. RPBE (420 eV) and PBEsol (420 eV) relaxed those again wherever they give a value, with no wider search. All are on r²SCAN+rVV10's lattice. In the DFT code each final energy had a search for lower electronic states with collinear spins, which doesn't try every magnetic order. There is no spin–orbit, zero-point or thermal term, and no vibrations were calculated. The free atom is in each method's lowest state, which needn't be the real atom's.", "search": "The learned potentials PET-MAD-S v1.6.0 and PET-OMat-S v1.0.0 (with D3) and a third one relaxed 350 random, grown and altered starts, and any that split or came within 4.3 Å of its periodic image was dropped. r²SCAN+rVV10 at 450 eV on a 2×2 k-mesh shifted off Γ began to relax 9 of their low structures, and went on with 5, of which 1 had the full settings. A potential also chose some of the relaxations' steps, but every structure here ends on DFT's own forces (at most 0.06 eV/Å, or 0.08 in the other relaxed methods).", "definitions": "A cluster is heaped if an atom sits on top of others, or stands over 1.2 Å above one and clearly further from the slab, so an upright one counts. Any other is called flat, and can be tilted, puckered or even three-dimensional. Either may be a saddle. One under which a bond of the slab has parted counts apart, as reacted. Reactions, alloying and defects weren't searched for. But for their difference, the energies are of the lower of flat and heaped, and a positive binding is a gain.", "known_errors": "This method missed our own marks against measurements. In r²SCAN+rVV10, dimers' binding on metals had a median error of 47% (0.09 eV; always guessing the measured median gives 34%), too strong in 6 of 14, with the right sign in 10 of 11 changes over 0.1 eV. Lone atoms' binding, nearly all on metals, had a median error of 26% (0.53 eV; always guessing the measured median gives 15%), too strong in 21 of 26, with the right sign in 48 of 62 changes over 0.1 eV. Whether the flat cluster of six is the lower gave the observed wetting in 50 of 59 pairs, and wrongly said 'wets' in 9 and 'does not wet' in 0, while guessing that metals alone are wetted gets 50. No nitride, silica or passivated face was among these. A search of twice the effort from another seed, on 25 random pairs of this sort, ended over 0.1 eV lower for 8 of 129 structures and as much higher for 1 (by at most 1.2 eV, or 11% of that one's binding against free atoms). It found 6 forms that the first hadn't, and missed 3. With a denser mesh (and a metal one layer thicker) or a wider sheet, the binding per atom of 12 clusters of four against free atoms moved by at most 0.09 eV (2%). Heaped less flat moved by at most 0.11 eV (10% of its mean size), but for one case whose new search missed the lowest heap, by 2.0 eV.", "energies_eV": {"binding per atom, against lone adatoms": {"r²SCAN+rVV10": 0.01, "RPBE": 0.0, "PBEsol": 0.04}, "binding of the last atom, against a lone adatom": {"r²SCAN+rVV10": 0.01, "RPBE": 0.01, "PBEsol": 0.09}, "energy per atom over the bulk metal": {"r²SCAN+rVV10": 0.31, "RPBE": 0.13, "PBEsol": 0.28}, "binding per atom, against free atoms": {"r²SCAN+rVV10": 3.83, "RPBE": 2.91, "PBEsol": 3.79}}, "agreement_on_the_sign": {"binding per atom, against lone adatoms": "too close to tell, as a value is within 0.04 eV of zero"}, "forms_not_found": {"heaped": "Of the heaped structures that r²SCAN+rVV10 followed, 1 became flat."}, "structures_in_r²SCAN+rVV10": {"surface_cell_ang": [[10.07, 0.0], [-5.04, 8.72]], "flat": {"shape": "a line", "raised_atoms": 0, "distances_between_neighbours_ang": [2.62], "each_atom's_nearest_in_the_slab_ang": ["W 2.48, W 2.59, W 2.65", "W 2.47, W 2.58, W 2.65"], "heights_over_the_clean_slab's_highest_atom_but_H_ang": [1.92, 1.92], "largest_move_of_a_slab_atom_but_H_ang": 0.06, "bader_charge_e": -0.52, "atoms'_Hirshfeld_moments_muB": [0.0, 0.0], "moment_of_the_cell_muB": 0.0, "work_function_eV": 4.22, "binding_within_the_cluster_lifted_off_and_frozen_eV": 1.75, "binding_of_that_frozen_cluster_to_the_slab_eV": 5.91, "distance_to_its_periodic_image_ang": 7.9, "atoms_from_its_middle_ang": ["Cu 1.13 -0.66 0.00", "Cu -1.13 0.66 0.00"], "nearest_slab_atoms_ang": ["W -0.44 -0.76 -1.91", "W -0.41 2.24 -1.90", "W 2.14 0.77 -1.90", "W 2.13 -2.19 -1.91", "W -2.97 0.75 -1.91", "C 1.27 -0.71 -3.26", "C -1.26 0.75 -3.26"]}}, "lone_adatom": {"binding_against_the_free_atom_eV": {"r²SCAN+rVV10": 3.82, "RPBE": 2.91, "PBEsol": 3.75}, "in_r²SCAN+rVV10": {"each_atom's_nearest_in_the_slab_ang": ["W 2.55, W 2.55, W 2.56"], "heights_over_the_clean_slab's_highest_atom_but_H_ang": [1.9], "largest_move_of_a_slab_atom_but_H_ang": 0.05, "bader_charge_e": -0.23, "atoms'_Hirshfeld_moments_muB": [0.0], "moment_of_the_cell_muB": 0.0, "work_function_eV": 4.55}}, "free_atom's_unpaired_electrons": {"r²SCAN+rVV10": 1.0, "RPBE": 1.0, "PBEsol": 1.0}, "bulk_metal_cohesive_energy_eV": {"r²SCAN+rVV10": 4.14, "RPBE": 3.04, "PBEsol": 4.08}, "clean_slab_in_r²SCAN+rVV10": {"work_function_eV": 5.18}, "run_times": ["relaxations with a learned potential, and not DFT, 5 runs (85 to 86 atoms): 1 to 9 s each on one shared H100.", "search for a cluster's structures on the learned potential PET-MAD-S v1.6.0, 2 runs (85 to 86 atoms): 174 to 281 s each on 8 vCPUs (AMD EPYC).", "search for a cluster's structures on the learned potential PET-OMat-S v1.0.0, 2 runs (85 to 86 atoms): 109 to 242 s each on 8 vCPUs (AMD EPYC).", "r²SCAN+rVV10 points of a first look at a cluster, in the DFT code, 5 runs (85 to 86 atoms): 54 to 93 s each on 8 vCPUs (AMD EPYC).", "r²SCAN+rVV10 points of a first look at a cluster (first steps chosen on PET-MAD-S v1.6.0, corrected to them), in the DFT code, 5 runs (85 to 86 atoms): 56 to 134 s each on 8 vCPUs (AMD EPYC, Intel Xeon).", "r²SCAN+rVV10 points of a first look at a cluster (first steps chosen on PET-OMat-S v1.0.0, corrected to them), in the DFT code, 5 runs (85 to 86 atoms): 58 to 155 s each on 8 vCPUs (AMD EPYC, Intel Xeon).", "r²SCAN+rVV10 points that relax a cluster (first steps chosen on PET-OMat-S v1.0.0, corrected to them), in the DFT code (86 atoms): 621 s on 8 vCPUs (Intel Xeon).", "r²SCAN+rVV10 points that relax a cluster, with the search for lower states (first steps chosen on PET-OMat-S v1.0.0, corrected to them), in the DFT code, 2 runs (85 to 86 atoms): 320 to 676 s each on 16 vCPUs (AMD EPYC, Intel Xeon).", "RPBE points that relax a cluster, with the search for lower states (first steps chosen on PET-OMat-S v1.0.0, corrected to them), in the DFT code, 2 runs (85 to 86 atoms): 327 to 363 s each on 16 vCPUs (AMD EPYC, Intel Xeon).", "PBEsol points that relax a cluster, with the search for lower states (first steps chosen on PET-OMat-S v1.0.0, corrected to them), in the DFT code, 2 runs (85 to 86 atoms): 217 to 224 s each on 16 vCPUs (AMD EPYC, Intel Xeon).", "r²SCAN+rVV10 single points of a cluster lifted off its slab, with the search for lower states, in the DFT code (2 atoms): 33 s on 8 vCPUs (AMD EPYC).", "r²SCAN+rVV10 relaxation of a clean slab (84 atoms): 321 s on 16 vCPUs (AMD EPYC).", "test of whether clusters break a slab's bonds, on the learned potential PET-MAD-S v1.6.0 (88 atoms): 72 s on 4 vCPUs (Intel Xeon).", "test of whether clusters break a slab's bonds, on the learned potential PET-OMat-S v1.0.0 (88 atoms): 58 s on 4 vCPUs (Intel Xeon).", "drawing of a cluster's random starts, 14 runs (85 to 90 atoms): 1 to 4 s each on 4 vCPUs (AMD EPYC).", "r²SCAN+rVV10 points that relax a cluster, with the search for lower states, in the DFT code (85 atoms): 695 s on 16 vCPUs (AMD EPYC).", "RPBE relaxation of a clean slab, 2 runs (84 atoms): 19 to 276 s each on 16 vCPUs (AMD EPYC).", "PBEsol relaxation of a clean slab, 2 runs (84 atoms): 14 to 209 s each on 16 vCPUs (AMD EPYC).", "r²SCAN+rVV10 single point of a clean slab, with the search for lower states, in the DFT code (84 atoms): 375 s on 16 vCPUs (AMD EPYC).", "r²SCAN+rVV10 states of a free atom in the DFT code (1 atoms): 31 s on 8 vCPUs (AMD EPYC).", "r²SCAN+rVV10 relaxation of a bulk metal in the DFT code (1 atoms): 8 s on 8 vCPUs (AMD EPYC).", "RPBE single point of a clean slab, with the search for lower states, in the DFT code (84 atoms): 190 s on 16 vCPUs (AMD EPYC).", "RPBE states of a free atom in the DFT code (1 atoms): 11 s on 8 vCPUs (AMD EPYC).", "RPBE relaxation of a bulk metal in the DFT code (1 atoms): 6 s on 8 vCPUs (AMD EPYC).", "PBEsol single point of a clean slab, with the search for lower states, in the DFT code (84 atoms): 194 s on 16 vCPUs (AMD EPYC).", "PBEsol states of a free atom in the DFT code (1 atoms): 11 s on 8 vCPUs (AMD EPYC).", "PBEsol relaxation of a bulk metal in the DFT code (1 atoms): 7 s on 8 vCPUs (AMD EPYC)."]}